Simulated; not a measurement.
{"film": "amorphous In–Zn oxide (In:Zn = 1:1)", "defect": "an oxygen vacancy", "series": "Oxygen vacancies in amorphous In–Zn oxide (In:Zn = 1:1), from site to site", "method": "Plane-wave PAW DFT in our DFT code, at the one k-point (¼, ¼, ¼) and at the film's own fixed lattice. r²SCAN found the structures, with the middle of a smooth cutoff at 330 eV in the searches and then at 540 eV. HSE06, DD-PBE0 and HISS are single points at those structures, at 510 eV. DD-PBE0 has 1/ε∞ = 0.248 of exact exchange, by the film's calculated ε∞, and HISS is a double range-separated hybrid. An even number of electrons was relaxed without spin, and then tested for a lower magnetic state in r²SCAN, but in the hybrids only at saddles with a narrow gap. \"HSE06, relaxed\" is no single point, but has each structure converged again in HSE06. At each charge DFT relaxed starting structures about the site, and for a full shell that stayed there a learned potential proposed more. The lowest form at the site was taken, which needn't be the lowest in the cell. Where hops were searched, it then settled, step by step, into any lower minimum that it reaches with its electrons kept, either over less than 0.2 eV or, if that minimum is no hop away, by a way no higher than its lowest hop. Values are for the settled form unless they say otherwise. A vacancy lies at that O site of the perfect film which is left over when all O are matched to those by the least movement, so it can move while trapped electrons stay on some of the same metals. An ionised one often settles at another site, and its main level then includes that move. Annealing, which wasn't done, would let an ionised one find lower sites and the glass close up further about it, and so raise its levels. A hop moves an O or H by over 1.5 Å to another site, or changes what an H is bonded to. It keeps any trapped electrons at every minimum and saddle on its way, and in r²SCAN has a barrier back of at least 0.15 eV. Its barrier is r²SCAN's highest saddle over the start, with no zero-point energy or correction for images. Where it has several, those within 0.1 eV of that one were tested too, and some lower ones, as where its prefactor is large. Its rate adds the waiting time over any of them that lengthens the wait by a quarter or more in some method. An untested one may still be the slowest. A rate is along that one way, and counts no time in any minimum but the start. A hop's end may fall further. A single hop may be undone, so these aren't the activation energies of diffusion. Climbing-image nudged elastic bands (NEBs) ran towards the likeliest neighbouring minima. A saddle was sought at each hump, and any that converged was relaxed down both sides, until saddles, or NEBs with no hump, joined the two ends, or a few rounds had run. The lowest hops found are given, with each sort of end in turn. Rates are from harmonic transition-state theory with quantum modes and no thermal expansion, times Skodje and Truhlar's tunnelling factor for a parabolic barrier. A prefactor is one saddle's rate divided by exp(−barrier/kT), so it includes the zero-point energy, which the barrier leaves out. Every method's rate has r²SCAN's prefactor, in which any other mode within 15 cm⁻¹ of zero counts as 15. The modes are the whole cell's, at the lower cutoff. Structures and charges are r²SCAN's. In, Ga and Zn count as bonded to O within 2.65, 2.35 and 2.5 Å, and to H within 2.45, 2.2 and 2.25. A bond to O is broken or made if it passes that by 0.15 Å on both sides. Coordinates are in Å from the O, the vacant site, the H or the middle of two H.", "film's_making": "The film is modelled by 7 cubic, periodic and stoichiometric cells of 162 atoms, with no surface and no hydrogen of their own. A learned potential cooled each from a melt, at 10 K/ps from 1,900 to 700 K, at no pressure. 5 more of this film's cells were dropped for beginning to crystallise. r²SCAN relaxed the cells to zero pressure, though a cube keeps a shear stress of about 1 GPa, and aged them: it put a vacancy (neutral, and +2) or a proton at each O, or a hydride beside each metal atom, relaxed, undid that and relaxed again, and kept any form that was over 0.04 eV lower with no O–O or metal–metal bond. A wider search can still find lower ones. A sputtered or ALD film isn't made so, and its structure may differ.", "known_errors": "At 34 sites r²SCAN's search was repeated with twice the effort and another seed. Of their 50 lowest barriers, 37 stayed within 0.05 eV. The rest moved by a median of 24%, and three several-fold, mostly as the defect began in another form. At the full cutoff and with opposite finite differences, 12 hops' r²SCAN prefactors moved by 0.08 of a decade (root mean square; 20%), but the harmonic approximation itself wasn't tested. Converged again in cells eight times as large, in r²SCAN at the lower cutoff, 61 barriers moved by 0.10 eV (root mean square; 12% of their mean), and most where the defect rearranges the film widely. Nine more had saddles whose filled level lay over r²SCAN's conduction edge or within 0.3 eV of it, and at least four of those ionised. Even with their electrons kept at the defect, the nine fell by 25% on average (17% in HSE06 at those structures), and two by over 75%. At the same structures, 31 r²SCAN barriers differed in VASP by 0.05 eV (root mean square; 6%). Against the RPA at the same structures, 36 barriers of defects with H were on average 12% lower in r²SCAN, and 7 to 8% in HSE06 and DD-PBE0, while HISS's scattered by 12%. For 24 of bare vacancies, the root mean square difference was 5% in HSE06 and DD-PBE0, 10% in r²SCAN and 14% in HISS. ", "lab_check": "We found no measured barrier or rate that is known to be this defect's, so these values are unchecked. Models of films' anneals and transistors' drift that were built on like calculations have missed their tests against measurements.", "cell": {"atoms": "In36 Zn36 O90", "side_Å": 12.76, "film's_density_g/cm³": 6.32}, "site": "cell 4, site 161 (InZn3), an O that was chosen at random, apart from its cell's others", "charges": [{"charge": "+2", "start": {"vacant_O_site_in_the_perfect_film,_which_isn't_the_chosen_one": {"its_metals_(and_how_many_O_each_has)": "Zn at 2.09 Å (4 O), In at 2.21 Å (5 O), In at 2.33 Å (6 O), In at 2.34 Å (6 O)", "Bader_charge_e": -1.31, "electron's_potential_energy_over_the_mean_at_O_eV": 0.41}}, "search": "24 relaxations at neighbouring places, 45 NEBs and 51 saddles, after pooling with another search in this cell", "hops": [{"hop": "the vacancy moves", "saddles_on_the_way": 5, "at_the_highest": "a rearrangement on the way", "film's_change": {"furthest_move": "O by 2.73 Å", "move_over_0.5_Å": "6 O, 2 Zn and 3 In", "bonds_broken": "5 In–O and 4 Zn–O", "bonds_made": "8 In–O and 3 Zn–O"}, "saddle": {"its_unstable_mode_moves_most": "O", "moving_O's_metals": "In at 2.10 Å (6 O), In at 2.11 Å (5 O), In at 2.19 Å (5 O)", "atoms_within_3.5_Å_of_the_moving_O_xyz": "O 0.00 0.00 0.00; In -1.69 -1.23 0.20; In -0.31 0.88 -1.89; In 2.13 0.31 0.39; O 1.25 0.16 2.30; O -2.25 0.12 -1.47; O 1.97 0.92 -1.64; Zn 0.03 1.83 2.09; O -0.64 -2.79 -1.13; In 1.36 -2.83 -0.43; O -1.48 -1.25 2.61; Zn 0.39 -1.58 2.82; O 2.90 -1.59 0.17; O -0.01 3.31 0.78", "imaginary_wavenumber_cm⁻¹": 88}, "end": {"metals_about_the_emptied_site": "In3Zn"}, "end_over_the_start_eV": {"r²SCAN": 0.48, "HSE06": 0.68, "DD-PBE0": 0.68, "HISS": 0.86, "HSE06, relaxed": 0.69}, "barrier_eV": {"r²SCAN": 0.69, "HSE06": 0.85, "DD-PBE0": 0.86, "HISS": 1.01, "HSE06, relaxed": 0.88}, "barrier's_range_across_methods": {"eV": 0.32, "percent_of_their_mean": 37}, "zero-point_change_eV": -0.04, "rates": {"100 °C": {"prefactor_THz": 11.0, "log10_of_the_rate_per_second": {"r²SCAN": 3.7, "HSE06": 1.5, "DD-PBE0": 1.5, "HISS": -0.6, "HSE06, relaxed": 1.2}, "range_in_decades": 4.3}, "250 °C": {"prefactor_THz": 10.0, "log10_of_the_rate_per_second": {"r²SCAN": 6.3, "HSE06": 4.8, "DD-PBE0": 4.8, "HISS": 3.2, "HSE06, relaxed": 4.5}, "range_in_decades": 3.1}, "400 °C": {"prefactor_THz": 9.5, "log10_of_the_rate_per_second": {"r²SCAN": 7.8, "HSE06": 6.6, "DD-PBE0": 6.6, "HISS": 5.4, "HSE06, relaxed": 6.4}, "range_in_decades": 2.4}}}, {"hop": "the vacancy moves", "saddles_on_the_way": 2, "film's_change": {"furthest_move": "O by 1.80 Å", "move_over_0.5_Å": "5 O, 4 Zn and 4 In", "bonds_broken": "2 In–O and 4 Zn–O", "bonds_made": "5 In–O and 3 Zn–O"}, "saddle": {"its_unstable_mode_moves_most": "O", "moving_O's_metals": "In at 1.97 Å (5 O), In at 2.06 Å (6 O), In at 2.30 Å (6 O)", "atoms_within_3.5_Å_of_the_moving_O_xyz": "O 0.00 0.00 0.00; In 0.18 -0.64 -1.85; In -0.53 -0.61 1.90; In 0.08 2.30 -0.03; O -0.70 1.58 1.89; O 0.07 1.74 -2.15; In -2.79 1.25 0.65; O 2.08 2.23 0.72; O 1.39 -0.23 2.96; O -0.79 -2.68 1.84; Zn 3.25 0.71 0.48; O 0.64 -2.95 -1.54; O -3.04 0.67 -1.36", "imaginary_wavenumber_cm⁻¹": 88}, "end": {"metals_about_the_emptied_site": "In2Zn"}, "end_over_the_start_eV": {"r²SCAN": 0.42, "HSE06": 0.54, "DD-PBE0": 0.54, "HISS": 0.62, "HSE06, relaxed": 0.55}, "barrier_eV": {"r²SCAN": 0.85, "HSE06": 0.93, "DD-PBE0": 0.93, "HISS": 1.02, "HSE06, relaxed": 0.96}, "barrier's_range_across_methods": {"eV": 0.17, "percent_of_their_mean": 18}, "zero-point_change_eV": -0.03, "rates": {"100 °C": {"prefactor_THz": 13.0, "log10_of_the_rate_per_second": {"r²SCAN": 1.6, "HSE06": 0.5, "DD-PBE0": 0.5, "HISS": -0.7, "HSE06, relaxed": 0.2}, "range_in_decades": 2.3}, "250 °C": {"prefactor_THz": 13.0, "log10_of_the_rate_per_second": {"r²SCAN": 4.9, "HSE06": 4.1, "DD-PBE0": 4.1, "HISS": 3.2, "HSE06, relaxed": 3.9}, "range_in_decades": 1.7}, "400 °C": {"prefactor_THz": 12.0, "log10_of_the_rate_per_second": {"r²SCAN": 6.7, "HSE06": 6.1, "DD-PBE0": 6.1, "HISS": 5.4, "HSE06, relaxed": 5.9}, "range_in_decades": 1.3}}}, {"hop": "the vacancy moves", "saddles_on_the_way": 3, "film's_change": {"furthest_move": "O by 2.63 Å", "move_over_0.5_Å": "5 O, 2 In and 2 Zn", "bonds_broken": "3 In–O and 1 Zn–O", "bonds_made": "5 In–O and 2 Zn–O"}, "saddle": {"its_unstable_mode_moves_most": "O", "moving_O's_metals": "In at 2.11 Å (5 O), In at 2.12 Å (5 O), In at 2.43 Å (5 O)", "atoms_within_3.5_Å_of_the_moving_O_xyz": "O 0.00 0.00 0.00; In 1.18 -0.84 1.54; In -1.85 1.00 0.27; In 1.65 -0.46 -1.73; Zn -1.47 -1.30 -1.76; O 2.61 -0.62 0.04; In 1.33 2.52 0.03; O -0.75 2.79 -0.51; O -2.23 0.57 -1.85; O -2.31 -0.14 1.97; O 1.44 1.75 -2.03; O 0.11 -1.36 -2.86; O 0.60 -2.81 1.70; In -0.66 2.28 -2.55", "imaginary_wavenumber_cm⁻¹": 139}, "end": {"metals_about_the_emptied_site": "In3"}, "end_over_the_start_eV": {"r²SCAN": 0.53, "HSE06": 0.76, "DD-PBE0": 0.76, "HISS": 1.04, "HSE06, relaxed": 0.78}, "barrier_eV": {"r²SCAN": 0.94, "HSE06": 1.09, "DD-PBE0": 1.09, "HISS": 1.29, "HSE06, relaxed": 1.1}, "barrier's_range_across_methods": {"eV": 0.35, "percent_of_their_mean": 31}, "zero-point_change_eV": -0.05, "rates": {"100 °C": {"prefactor_THz": 33.0, "log10_of_the_rate_per_second": {"r²SCAN": 0.8, "HSE06": -1.2, "DD-PBE0": -1.3, "HISS": -3.9, "HSE06, relaxed": -1.4}, "range_in_decades": 4.7}, "250 °C": {"prefactor_THz": 27.0, "log10_of_the_rate_per_second": {"r²SCAN": 4.4, "HSE06": 2.9, "DD-PBE0": 2.9, "HISS": 1.0, "HSE06, relaxed": 2.8}, "range_in_decades": 3.3}, "400 °C": {"prefactor_THz": 25.0, "log10_of_the_rate_per_second": {"r²SCAN": 6.4, "HSE06": 5.2, "DD-PBE0": 5.2, "HISS": 3.8, "HSE06, relaxed": 5.1}, "range_in_decades": 2.6}}}]}, {"charge": "0", "start": {"vacant_O_site_in_the_perfect_film": {"its_metals_(and_how_many_O_each_has)": "Zn at 1.92 Å (4 O), Zn at 1.96 Å (4 O), Zn at 2.04 Å (5 O), In at 2.21 Å (5 O)", "Bader_charge_e": -1.27, "electron's_potential_energy_over_the_mean_at_O_eV": -0.06}, "trapped_electrons": {"of_the_highest_filled_level": "Zn with 3 O has 16% (and gains 0.44 e), Zn with 3 O has 14% (and gains 0.43 e), Zn with 4 O has 7% (and gains 0.13 e)", "closest_of_those_metals": "Zn–Zn at 2.64 Å, against 3.40 in the perfect film"}}, "search": "12 relaxations at neighbouring places, 13 NEBs and 15 saddles", "ionising": "It can give electrons to the conduction band. In r²SCAN the lowest such way found has its top 0.02 eV over the start. That is only an upper bound, and has no rate, since the band lies well over its true edge at this k-point.", "hops": "None with a converged saddle and its electrons trapped all the way was found within about 3.5 eV, which doesn't show that there is none."}], "note_on_the_runs": "A run of rough relaxations has up to four, with the time of all and the steps of the longest.", "run_times": ["rough r²SCAN relaxations of a search, in our DFT code, 12 runs (161 atoms): 209 to 397 s each on 8 vCPUs (AMD EPYC).", "rough r²SCAN bands, with their saddles and descents, in our DFT code, 58 runs (161 atoms): 182 to 1,577 s each on 8 vCPUs (AMD EPYC, AMD EPYC 9755).", "a rough r²SCAN saddle and its descents, in our DFT code, 5 runs (161 atoms): 172 to 524 s each on 4 vCPUs (AMD EPYC, AMD EPYC 9755, Intel Xeon).", "r²SCAN saddle search and single point, in our DFT code, 4 runs (161 atoms): 331 to 409 s each on 8 vCPUs (AMD EPYC, AMD EPYC 9755).", "single points in HSE06, DD-PBE0, HISS, with the search for lower states, in our DFT code, 2 runs (161 atoms): 35 s each on one H100.", "HSE06 saddle search and single point, in our DFT code (161 atoms): 26 s on one H100.", "r²SCAN relaxation and single point, in our DFT code, 3 runs (161 atoms): 224 to 308 s each on 8 vCPUs (AMD EPYC, AMD EPYC 9755).", "HSE06 relaxation and single point, in our DFT code (161 atoms): 21 s on one H100.", "the whole cell's rough r²SCAN force constants, by finite differences, in our DFT code, 3 runs (161 atoms): 170 to 196 s each on one H100.", "single points in HSE06, DD-PBE0, HISS, with the search for lower states, in our DFT code, 4 runs (161 atoms): 35 to 56 s each on one H200.", "HSE06 saddle search and single point, in our DFT code, 2 runs (161 atoms): 28 to 30 s each on one H200.", "HSE06 relaxation and single point, in our DFT code, 2 runs (161 atoms): 20 to 23 s each on one H200.", "the whole cell's rough r²SCAN force constants, by finite differences, in our DFT code, 2 runs (161 atoms): 163 to 164 s each on one H200.", "single points in r²SCAN, HSE06, DD-PBE0, HISS, with the search for lower states, in our DFT code, 2 runs (161 atoms): 37 to 41 s each on one H100."]}